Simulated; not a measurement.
{"formula": "RaCa2Y6O12", "space_group": "P-6", "property": "Bader charges", "method": {"name": "r²SCAN, with Bader's analysis of the density", "program": "our DFT code", "known_error": "In our tests on over 100 crystals, our DFT code's and VASP's mean charges of an element differed by 0.01 e in the median, and by about 0.3 e at most, in perchlorates, where our DFT code's match a calculation with all the electrons."}, "notes": ["A Bader charge is not an oxidation state: in a salt it's usually smaller, and in an alloy it also counts how the atoms share the space.", "Our own script averages the atoms' charges, and gives any maximum of the density on a bond between two like atoms of a non-metal or metalloid to those atoms.", "The values leave out spin–orbit coupling.", "The remaining notes are on the crystal's structure and ground state.", "Nearly all the compounds of Ra from which the hull is built are copies of like elements' compounds, so a missing competing phase is likelier than usual.", "The gap in r²SCAN is typically 20 to 30% too narrow, by our tests."], "structure": {"cell": {"a": 10.259, "c": 3.383}, "sites": [["Ra", "1a", 0, 0, 0], ["Ca", "1c", "1/3", "2/3", 0], ["Ca", "1f", "2/3", "1/3", 0.5], ["Y", "3j", 0.0021, 0.35, 0], ["Y", "3k", 0.3494, 0.3481, 0.5], ["O", "3j", 0.1138, 0.802, 0], ["O", "3j", 0.53, 0.3939, 0], ["O", "3k", 0.1313, 0.5267, 0.5], ["O", "3k", 0.2821, 0.1002, 0.5]], "relaxed_in": "r²SCAN", "starting_structure": "a guess, made by putting other elements into another crystal's structure, with its cell estimated from like compounds, by learned potentials and a fit to DFT's volumes"}, "values": {"mean_charges_e": {"Ra": 1.56, "Ca": 1.58, "Y": 2.18, "O": -1.49}, "mean_basin_volumes_Å3": {"Ra": 25.3, "Ca": 12.4, "Y": 12.4, "O": 15.3}}, "ground_state": {"method": "r²SCAN", "program": "our DFT code", "energy_above_hull_meV_per_atom": 35, "magnetic_order": "none"}, "run_times": {"this_property": ["Our DFT code, r²SCAN single point with Bader charges (21 atoms, 176 k-points): 76 s on 4 vCPUs (Intel Xeon)."]}}